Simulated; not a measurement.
{"series": "Pairs of La on a site of Hf with a defect between the sites in monoclinic HfO2, at the charge 0", "what_changes": "the partner", "about": "These values are gathered from the members' own records, and the series may have further members that aren't given here. A pair of members is compared in the methods that have both. The methods disagree on it if two put it in opposite orders, each by more than any stated margin, and it's otherwise too close to tell if one is within that margin. Signs are counted likewise. A percentage is null where the mean size is within the margin. Agreement between methods doesn't show that they're right.", "quantities": [{"quantity": "the relaxation volume, in Å³", "methods_and_checks": ["Plane-wave PAW DFT, from supercells' stresses, with each method on its own lattice. Against measurements, and as a share of their mean size, HSE06 missed the volumes of 12 dopants in Si, Ge, GaAs and diamond by 20% on average, the pressure shifts of 16 levels in Si, Ge, GaAs and InP by 19%, and the traceless dipoles of 6 defects in Si and diamond by 26%, with every clear sign right. Most of those levels' shifts are largely the band's own. No other host was checked, and so no oxide or nitride."], "members": [{"member": "an interstitial Cu", "HSE06": 18.0, "DD-r²SCAN": 17.5, "r²SCAN": 17.4}, {"member": "an interstitial H", "HSE06": 14.3, "DD-r²SCAN": 13.6, "r²SCAN": 13.9}, {"member": "an interstitial Li", "HSE06": 18.6, "DD-r²SCAN": 18.8, "r²SCAN": 18.7}], "agreement": {"margin": 0.7, "all methods": {"on_each_member's_sign": {"agree": 3, "disagree": 0}, "on_each_pair's_order": {"agree": 2, "disagree": 0, "too_close_to_tell": 1}}, "DD-r²SCAN against HSE06": {"on_each_member's_sign": {"agree": 3, "disagree": 0}, "on_each_pair's_order": {"agree": 2, "disagree": 0, "too_close_to_tell": 1}, "mean_difference": -0.333, "mean_absolute_difference_as_percent_of_the_mean_size": 2.8, "mean_absolute_difference_in_changes_between_members_as_percent_of_their_mean_size": 20.9}, "r²SCAN against HSE06": {"on_each_member's_sign": {"agree": 3, "disagree": 0}, "on_each_pair's_order": {"agree": 2, "disagree": 0, "too_close_to_tell": 1}, "mean_difference": -0.3, "mean_absolute_difference_as_percent_of_the_mean_size": 2.2, "mean_absolute_difference_in_changes_between_members_as_percent_of_their_mean_size": 16.3}}}]}